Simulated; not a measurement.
{"interface": "coincidence interface of Al-terminated θ-CuAl2(001) with Ta-terminated WC-type TaN(0001)", "series": ["Clean interfaces of Al-terminated θ-CuAl2(001) with liners and caps", "Clean interfaces of conductors with Ta-terminated WC-type TaN(0001)"], "method": "Plane-wave PAW r²SCAN in our DFT code, at 0 K, with a smooth cutoff centred on 510 eV. The cell is a superlattice of 198 atoms and 108 Å², with no vacuum. The wire, CuAl2, has its own lattice, and its partner is strained to fit. The atoms and the period were relaxed with 3×2 k-points in the plane and 0.25 eV of Gaussian smearing. The works are from single points with 5×3 k-points and 0.2 eV, extrapolated to no smearing, each with a search for lower electronic states, magnetic ones included. The superlattice's k-points are staggered along z on purpose, for which our DFT code can warn of an asymmetric mesh. A parted cell has 13 Å of vacuum and a dipole correction, and was shaken and relaxed, with the atoms at the superlattice's second interface held. No reconstruction of a bare face was searched for. r²SCAN+rVV10, PBEsol and RPBE are single points on those structures, scaled to their own volumes of CuAl2.", "search": "The learned potentials PET-MAD-XS and PET-MAD proposed forms of a slab, in three independent searches. They made 78 relaxations and 160 short anneals, over translations of one crystal and over the number of CuAl2 formula units at the interface. DFT's low forms then had 12 anneals of 20 ps on another learned potential. The orientation and the partner's termination were chosen, and not searched. The interface was kept sharp, so mixing and reaction weren't tried. The wire's termination was chosen too, and it kept its formula, though a real interface may be richer in one of its elements. r²SCAN relaxed 16 of the forms. The lowest (on the finer mesh, where several were close), or a more symmetric one within 0.03 eV of it, was closed into the superlattice, whose second interface is as cut. That was relaxed again when shaken, and with the wire's unlike atoms exchanged as the potential proposed. That led to a lower form twice, and the last is given.", "known_errors": "On the same structures of nine interfaces with small repeats and no magnetic metal, two of them with compound wires, VASP's r²SCAN (with rVV10 for one), on other k-points, gave works of separation within 0.05 J/m², and within 1.4%, of our DFT code's. In 12 interfaces with elemental wires that were drawn at random, and in five on SiO2, further anneals of twice the length, from another seed, found no form over 0.05 eV lower. No conductor's thickness was tested. A real liner is often amorphous, off its formula, oxidised or mixed with the wire, and a small cell has no widely spaced misfit dislocations.", "lab_check": "This sort missed its lab check, of works of adhesion. Differences between pairs were off by 1.35 J/m², or 143% of their measured size. Ours was the weakest of the one to three interfaces that we calculated for a pair. Those are at 0 K, and their bare faces can be far more reactive than real ones, while most measurements were made hot.", "doubts": ["The partner is strained by up to 3.7%, which a thick film wouldn't be.", "Some of these results are doubtful; see the notes after them."], "works": {"about": "The work of adhesion parts the two materials, and leaves a perfect face of CuAl2, for which any atoms come from or go to its bulk. Where the interface had moved the partner's atoms far, its face was also relaxed as cut, and the lower one counts. The work of separation leaves each face with the atoms that it had at the interface, in the nearest minimum, which needn't be their lowest. The last work parts the wire itself, and leaves its 15 nearest atoms in the cell on the partner, in the nearest minimum.", "work_of_adhesion_J_m2": {"r²SCAN": 3.75, "r²SCAN+rVV10": 4.21, "PBEsol": 3.81, "RPBE": 3.25}, "work_of_separation_J_m2": {"r²SCAN": 4.26, "r²SCAN+rVV10": 4.72, "PBEsol": 4.34, "RPBE": 3.68}, "work_of_parting_within_the_wire_J_m2": {"r²SCAN": 2.36, "r²SCAN+rVV10": 2.74, "PBEsol": 2.51, "RPBE": 1.96}, "weaker_cut_by_the_works_of_separation_and_of_parting": {"within the wire": ["r²SCAN", "r²SCAN+rVV10", "PBEsol", "RPBE"]}}, "r²SCAN": {"surface_cells_of_wire_and_partner": [3, 15], "angle_between_their_shortest_lattice_vectors_deg": 15.0, "wire_strain_percent": 0, "partner_principal_strains_percent": [0.1, -3.7], "wire_thickness_A": 13.0, "partner_thickness_A": 11.0, "wire_atoms_in_a_full_layer": 18, "wire_atoms_added_at_the_interface": 3, "wires_outer_layers": [{"atoms": 15, "spacing_from_the_partners_first_layer_A": 2.29}], "pairs_across_the_interface": {"Al-N": {"shortest_A": 3.65}, "Al-Ta": {"shortest_A": 2.73, "within_3.49_A": {"pairs_per_nm2": 41.7, "mean_A": 2.83}}, "Cu-Ta": {"shortest_A": 4.0}}, "layers": {"the wire's first layer": {"Al": {"atoms": 15, "range_of_heights_A": 0.17}}, "the partner's first layer": {"Ta": {"atoms": 15, "range_of_heights_A": 0.05}}, "the wire's middle": {"Al": {"atoms": 12}, "Cu": {"atoms": 12}}, "the partner's middle": {"N": {"atoms": 15}, "Ta": {"atoms": 30}}}, "work_functions_of_the_bare_faces_eV": {"wire": 3.95, "partner, as strained": 5.16}, "sum_of_the_sizes_of_the_atoms_moments_muB": {"joined": 0.0, "parted between the materials": 2.1, "parted within the wire": 5.0}, "with_more_or_fewer_of_the_wires_atoms": {"about": "These are on the relaxations' mesh, with atoms taken from or given to bulk CuAl2. The search's slabs have only about 8 Å of the wire, with a free face, and could slide and rebuild. They're from before the exchanges, which were tried only on the chosen form.", "lowest_slab_found_by_atoms_added_eV": {"-3": 2.44, "0": 1.22, "+3": 0.0, "+9": 2.63, "+12": 2.56}}}, "structure": {"about": "The superlattice's repeat, relaxed in r²SCAN, in Å. The interface is at z = 12.00, with the wire below it, and x is the wire's [010].", "cell": [[6.001, 6.001, 0.0], [-12.001, 6.001, 0.0], [-0.927, -0.064, 23.993]], "atoms": ["Cu -1.676 2.666 0.045", "Cu 0.016 4.354 0.049", "Al -7.107 9.763 0.186", "Al -3.831 6.520 0.214", "Al 1.745 6.916 0.224", "Al -8.408 5.082 0.227", "Al -1.000 6.489 0.239", "Al -3.812 3.678 0.258", "Al -6.543 7.135 0.324", "Al -4.467 9.224 0.326", "Al 4.484 6.301 0.420", "Al 2.367 4.183 0.426", "Al 0.644 2.031 0.430", "Al -0.233 8.900 1.346", "Cu -5.776 10.894 1.930", "Cu -8.222 8.462 1.943", "Cu -2.854 2.026 1.959", "Cu 0.611 5.521 2.013", "Cu -5.333 5.348 2.055", "Cu -2.593 8.102 2.100", "Al -1.346 4.005 2.450", "Al -9.680 6.370 2.526", "Al -0.569 1.216 2.979", "Al 1.462 3.247 3.045", "Al -6.439 7.291 3.268", "Al -7.695 10.397 3.268", "Al -7.706 4.423 3.271", "Al -4.493 9.243 3.281", "Al -3.270 6.061 3.321", "Al -4.573 3.225 3.340", "Al 2.481 6.214 3.395", "Al -0.510 7.287 3.420", "Cu -5.478 11.332 4.251", "Cu -8.573 8.153 4.266", "Cu -2.461 2.329 4.312", "Cu 0.413 5.212 4.418", "Cu -5.535 5.286 4.430", "Cu -2.525 8.259 4.504", "Al -6.551 9.278 5.381", "Al -3.417 4.340 5.451", "Al -10.593 7.318 5.462", "Al 4.443 6.296 5.533", "Al 2.502 4.277 5.553", "Al -4.596 7.384 5.570", "Al -6.478 3.230 5.593", "Al -7.620 6.121 5.621", "Al 1.408 7.290 5.635", "Al -0.444 3.234 5.640", "Al -3.545 10.247 5.727", "Al -1.566 6.234 5.750", "Cu -5.575 11.353 6.659", "Cu -8.532 8.212 6.662", "Cu -2.530 2.361 6.706", "Cu -5.361 5.278 6.797", "Cu 0.510 5.259 6.902", "Cu -2.466 8.297 6.982", "Cu -5.292 8.993 7.435", "Al -7.630 10.259 7.853", "Al 1.487 3.164 7.897", "Al -9.521 6.220 7.954", "Al -7.373 4.335 7.981", "Al 2.535 6.232 7.983", "Al -5.016 2.718 7.989", "Al -2.994 4.669 8.037", "Al -0.579 1.224 8.090", "Al -6.712 7.068 8.153", "Al -0.976 6.671 8.404", "Al -3.979 7.163 8.493", "Cu -0.709 3.919 8.628", "Cu -3.503 9.703 8.921", "Cu -5.543 11.049 8.995", "Cu -2.692 2.354 9.010", "Cu -8.624 8.290 9.101", "Cu -5.252 5.013 9.147", "Al 0.783 4.816 10.769", "Al -8.320 10.061 10.782", "Al -5.482 9.266 10.787", "Al -1.918 5.634 10.811", "Al -3.932 3.614 10.817", "Al 1.657 2.054 10.818", "Al 0.002 7.642 10.819", "Al 2.786 6.856 10.822", "Al -6.884 4.412 10.828", "Al -9.598 5.298 10.836", "Al -1.179 2.861 10.856", "Al -2.726 8.381 10.865", "Al -7.482 7.192 10.871", "Al -0.371 0.136 10.912", "Al -4.750 6.509 10.939", "Ta 2.469 5.240 13.091", "Ta -7.928 5.643 13.102", "Ta 0.475 3.238 13.106", "Ta -4.350 2.044 13.111", "Ta -2.333 4.052 13.112", "Ta -5.931 7.661 13.112", "Ta -6.726 10.444 13.115", "Ta -1.130 8.837 13.122", "Ta -10.719 6.444 13.122", "Ta -0.327 6.035 13.129", "Ta -1.543 1.247 13.129", "Ta -5.134 4.840 13.139", "Ta -8.726 8.449 13.139", "Ta -3.122 6.838 13.140", "Ta -3.923 9.644 13.143", "N 0.869 4.847 14.579", "N -8.343 10.062 14.583", "N 2.855 6.851 14.584", "N -7.534 7.255 14.584", "N -12.340 6.058 14.584", "N -9.536 5.257 14.586", "N -1.140 2.856 14.587", "N -3.942 3.651 14.587", "N -10.338 8.062 14.588", "N -5.538 9.262 14.589", "N -6.741 4.451 14.589", "N -4.740 6.455 14.592", "N 0.059 7.650 14.593", "N -2.732 8.452 14.595", "N -1.931 5.654 14.596", "Ta -7.931 5.651 16.020", "Ta -6.735 10.455 16.022", "Ta -10.735 6.454 16.022", "Ta -3.931 9.651 16.023", "Ta -5.931 7.651 16.023", "Ta -8.733 8.454 16.023", "Ta -5.131 4.847 16.028", "Ta 2.467 5.251 16.029", "Ta 0.467 3.251 16.030", "Ta -2.332 4.048 16.031", "Ta -4.333 2.047 16.032", "Ta -3.129 6.848 16.032", "Ta -1.535 1.251 16.032", "Ta -1.129 8.847 16.034", "Ta -0.329 6.047 16.035", "N -9.533 5.254 17.466", "N -7.533 7.255 17.470", "N -5.535 9.254 17.471", "N -10.337 8.060 17.477", "N -12.340 6.057 17.477", "N -4.734 6.453 17.478", "N -8.338 10.059 17.480", "N -6.733 4.448 17.481", "N -2.728 8.452 17.483", "N -3.933 3.649 17.486", "N -1.930 5.651 17.487", "N 0.069 7.651 17.492", "N -1.134 2.853 17.492", "N 2.867 6.851 17.493", "N 0.869 4.851 17.494", "Ta -10.733 6.454 18.913", "Ta -7.928 5.649 18.915", "Ta -3.926 9.650 18.917", "Ta -5.929 7.652 18.924", "Ta -8.730 8.454 18.924", "Ta -6.732 10.453 18.925", "Ta -3.127 6.851 18.931", "Ta -5.130 4.848 18.931", "Ta -2.328 4.049 18.943", "Ta -4.330 2.046 18.947", "Ta -0.325 6.050 18.947", "Ta -1.127 8.850 18.953", "Ta 0.469 3.252 18.954", "Ta -1.531 1.252 18.955", "Ta 2.471 5.251 18.957", "N -9.531 5.256 20.320", "N -7.523 7.259 20.347", "N -5.535 9.249 20.348", "N -4.745 6.469 20.356", "N -10.321 8.055 20.365", "N -12.331 6.046 20.366", "N -1.928 5.659 20.368", "N -3.934 3.651 20.368", "N -8.333 10.058 20.376", "N -6.737 4.447 20.389", "N -2.721 8.462 20.390", "N 0.071 7.654 20.395", "N 0.883 4.844 20.410", "N 2.879 6.842 20.411", "N -1.137 2.862 20.418", "Ta -10.721 6.429 21.774", "Ta -7.973 5.676 21.791", "Ta -3.969 9.682 21.793", "Ta -3.154 6.846 21.805", "Ta -5.137 4.861 21.806", "Ta -8.712 8.436 21.810", "Ta -6.727 10.421 21.815", "Ta -0.339 6.023 21.839", "Ta -4.314 2.047 21.843", "Ta -2.366 4.076 21.852", "Ta -5.948 7.657 21.870", "Ta 0.488 3.234 21.888", "Ta -1.525 1.220 21.890", "Ta -1.124 8.832 21.930", "Ta 2.478 5.230 21.939", "Cu -3.059 8.530 23.858", "Cu -6.841 4.748 23.860", "Cu -9.945 7.494 23.956", "Cu -11.805 5.641 23.961"]}, "notes_on_the_results": {"doubts": ["The searches didn't all end on one form, so a lower one may have been missed."]}, "run_times": ["search for the interface's forms with the learned potentials PET-MAD-XS and PET-MAD, 3 runs (177 atoms): 993 to 1,267 s each on 16 vCPUs (AMD EPYC, Intel Xeon).", "r²SCAN relaxation of a bulk crystal, in our DFT code, 2 runs (2 to 12 atoms): 16 to 33 s each on 8 vCPUs (AMD EPYC).", "r²SCAN relaxation, in our DFT code, 7 runs (174 to 180 atoms): 310 to 453 s each on 16 vCPUs (AMD EPYC).", "r²SCAN relaxation, in our DFT code, 11 runs (177 to 198 atoms): 12 to 37 s each on one H200.", "anneals by molecular dynamics, and relaxations with a learned potential, and not DFT, 3 runs (177 to 180 atoms): 455 to 498 s each on one shared H100.", "r²SCAN relaxation, in our DFT code, 33 runs (177 to 198 atoms): 14 to 36 s each on one H100.", "r²SCAN single point, in our DFT code, 2 runs (180 atoms): 22 to 24 s each on one H200.", "search for the second interface's translation with the learned potential PET-MAD (198 atoms): 910 s on 8 vCPUs (AMD EPYC).", "search for rearranged first layers with the learned potential PET-MAD, 3 runs (198 atoms): 111 to 604 s each on 16 vCPUs (AMD EPYC, Intel Xeon).", "search for exchanges of unlike atoms with the learned potential PET-MAD, 3 runs (198 atoms): 198 to 267 s each on 16 vCPUs (AMD EPYC, Intel Xeon).", "r²SCAN single point, in our DFT code, 14 runs (195 to 198 atoms): 16 to 475 s each on one H100.", "r²SCAN relaxation, in our DFT code (198 atoms): 131 s on 32 vCPUs (AMD EPYC).", "r²SCAN+rVV10 relaxation of a bulk crystal, in our DFT code (12 atoms): 50 s on 8 vCPUs (AMD EPYC).", "r²SCAN+rVV10 single point, in our DFT code, 4 runs (195 to 198 atoms): 66 to 562 s each on one H100.", "PBEsol relaxation of a bulk crystal, in our DFT code (12 atoms): 35 s on 8 vCPUs (AMD EPYC).", "PBEsol single point, in our DFT code, 4 runs (195 to 198 atoms): 41 to 84 s each on one H100.", "RPBE relaxation of a bulk crystal, in our DFT code (12 atoms): 38 s on 8 vCPUs (AMD EPYC).", "RPBE single point, in our DFT code, 4 runs (195 to 198 atoms): 50 to 94 s each on one H100."]}